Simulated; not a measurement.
{"formula": "P2Se2O9", "space_group": "Cc", "property": "Raman spectrum", "method": {"name": "harmonic modes at Γ, from force constants, Born charges and Raman tensors by perturbation theory in r²SCAN, with Placzek's formula for a powder's areas at 532 nm and 300 K, off resonance", "program": "The DFT code, with our own scripts for the modes, their symmetries and their areas", "known_error": "In our tests on 40 insulators, half of 110 measured Raman lines were met within 1.4%, and nine in ten within 7%; the line of largest area was the one that is measured strongest in 8 of 10 crystals (whose spectra we took from memory), and no efficiency was set against a measured one."}, "notes": ["Strongest means of largest area. Widths aren't calculated, and a narrow line may stand taller.", "Only a few kinds of bond are examined in naming a mode's motion, so it may also stretch others.", "Stability away from Γ wasn't calculated.", "The remaining notes are on the crystal's structure and ground state.", "The gap in r²SCAN is typically 20 to 30% too narrow, by our tests."], "caution": "Some of these results are doubtful; see the notes after them.", "values": {"lines_allowed_by_symmetry": 75, "strongest_line_cm-1": 77, "strongest_line_percent_of_area": 8, "strongest_line_efficiency_1e-9_per_cm_per_sr": 170, "total_efficiency_1e-9_per_cm_per_sr": 2100, "lines": [{"frequency_cm-1": 57, "symmetry": "A″", "area_percent_of_strongest": 16, "kinetic_energy_and_motion": "Se 62%, O 25%"}, {"frequency_cm-1": 62, "symmetry": "A′", "area_percent_of_strongest": 11, "kinetic_energy_and_motion": "O 50%, Se 37%"}, {"frequency_cm-1": 77, "symmetry": "A′", "area_percent_of_strongest": 100, "kinetic_energy_and_motion": "Se 58%, O 40%"}, {"frequency_cm-1": 88, "symmetry": "A″", "area_percent_of_strongest": 9, "kinetic_energy_and_motion": "O 67%, Se 27%"}, {"frequency_cm-1": 106, "symmetry": "A″", "area_percent_of_strongest": 7, "kinetic_energy_and_motion": "O 79%, Se 17%; turns PO₄ groups"}, {"frequency_cm-1": 107, "symmetry": "A′", "area_percent_of_strongest": 64, "kinetic_energy_and_motion": "Se 63%, O 33%"}, {"frequency_cm-1": 128, "symmetry": "A″", "area_percent_of_strongest": 2, "kinetic_energy_and_motion": "O 51%, Se 37%"}, {"frequency_cm-1": 133, "symmetry": "A″", "area_percent_of_strongest": 6, "kinetic_energy_and_motion": "Se 53%, O 42%"}, {"frequency_cm-1": 138, "symmetry": "A′", "area_percent_of_strongest": 16, "kinetic_energy_and_motion": "O 74%, Se 20%; turns PO₄ groups"}, {"frequency_cm-1": 161, "symmetry": "A′", "area_percent_of_strongest": 19, "kinetic_energy_and_motion": "O 79%, P 18%; shifts PO₄ groups"}, {"frequency_cm-1": 167, "symmetry": "A″", "area_percent_of_strongest": 2, "kinetic_energy_and_motion": "O 63%, Se 25%"}, {"frequency_cm-1": 171, "symmetry": "A″", "area_percent_of_strongest": 6, "kinetic_energy_and_motion": "O 68%, Se 20%"}, {"frequency_cm-1": 177, "symmetry": "A′", "area_percent_of_strongest": 5, "kinetic_energy_and_motion": "O 57%, Se 26%, P 16%"}, {"frequency_cm-1": 188, "symmetry": "A″", "area_percent_of_strongest": 4, "kinetic_energy_and_motion": "O 72%, P 17%; shifts PO₄ groups"}, {"frequency_cm-1": 194, "symmetry": "A′", "area_percent_of_strongest": 8, "kinetic_energy_and_motion": "O 76%, Se 19%"}, {"frequency_cm-1": 199, "symmetry": "A′", "area_percent_of_strongest": 6, "kinetic_energy_and_motion": "O 64%, Se 32%"}, {"frequency_cm-1": 210, "symmetry": "A″", "area_percent_of_strongest": 7, "kinetic_energy_and_motion": "O 69%, Se 21%"}, {"frequency_cm-1": 210, "symmetry": "A′", "area_percent_of_strongest": 11, "kinetic_energy_and_motion": "O 60%, Se 25%, P 15%"}, {"frequency_cm-1": 212, "symmetry": "A″", "area_percent_of_strongest": 4, "kinetic_energy_and_motion": "O 72%, Se 24%"}, {"frequency_cm-1": 217, "symmetry": "A′", "area_percent_of_strongest": 9, "kinetic_energy_and_motion": "O 56%, Se 32%"}, {"frequency_cm-1": 223, "symmetry": "A′", "area_percent_of_strongest": 14, "kinetic_energy_and_motion": "O 80%; turns PO₄ groups"}, {"frequency_cm-1": 225, "symmetry": "A″", "area_percent_of_strongest": 7, "kinetic_energy_and_motion": "O 68%, Se 18%"}, {"frequency_cm-1": 234, "symmetry": "A″", "area_percent_of_strongest": 17, "kinetic_energy_and_motion": "O 65%, Se 21%"}, {"frequency_cm-1": 244, "symmetry": "A′", "area_percent_of_strongest": 45, "kinetic_energy_and_motion": "O 59%, Se 33%"}, {"frequency_cm-1": 248, "symmetry": "A″", "area_percent_of_strongest": 9, "kinetic_energy_and_motion": "O 53%, Se 38%"}, {"frequency_cm-1": 269, "symmetry": "A′", "area_percent_of_strongest": 14, "kinetic_energy_and_motion": "O 73%, P 16%"}, {"frequency_cm-1": 277, "symmetry": "A″", "area_percent_of_strongest": 11, "kinetic_energy_and_motion": "O 63%, Se 25%"}, {"frequency_cm-1": 284, "symmetry": "A′", "area_percent_of_strongest": 8, "kinetic_energy_and_motion": "Se 48%, O 47%"}, {"frequency_cm-1": 301, "symmetry": "A″", "area_percent_of_strongest": 8, "kinetic_energy_and_motion": "O 48%, Se 39%"}, {"frequency_cm-1": 313, "symmetry": "A′", "area_percent_of_strongest": 28, "kinetic_energy_and_motion": "O 71%, Se 28%"}, {"frequency_cm-1": 338, "symmetry": "A′", "area_percent_of_strongest": 59, "kinetic_energy_and_motion": "O 90%"}, {"frequency_cm-1": 339, "symmetry": "A″", "area_percent_of_strongest": 16, "kinetic_energy_and_motion": "O 74%, Se 18%"}, {"frequency_cm-1": 348, "symmetry": "A″", "area_percent_of_strongest": 9, "kinetic_energy_and_motion": "O 92%"}, {"frequency_cm-1": 360, "symmetry": "A″", "area_percent_of_strongest": 12, "kinetic_energy_and_motion": "O 95%; bends PO₄ groups"}, {"frequency_cm-1": 361, "symmetry": "A′", "area_percent_of_strongest": 24, "kinetic_energy_and_motion": "O 92%"}, {"frequency_cm-1": 372, "symmetry": "A′", "area_percent_of_strongest": 44, "kinetic_energy_and_motion": "O 91%; bends PO₄ groups"}, {"frequency_cm-1": 382, "symmetry": "A″", "area_percent_of_strongest": 16, "kinetic_energy_and_motion": "O 67%, Se 28%"}, {"frequency_cm-1": 412, "symmetry": "A′", "area_percent_of_strongest": 36, "kinetic_energy_and_motion": "O 91%; bends PO₄ groups"}, {"frequency_cm-1": 416, "symmetry": "A″", "area_percent_of_strongest": 2, "kinetic_energy_and_motion": "O 85%; bends PO₄ groups"}, {"frequency_cm-1": 423, "symmetry": "A′", "area_percent_of_strongest": 62, "kinetic_energy_and_motion": "O 84%; bends PO₄ groups"}, {"frequency_cm-1": 429, "symmetry": "A″", "area_percent_of_strongest": 8, "kinetic_energy_and_motion": "O 90%; bends PO₄ groups"}, {"frequency_cm-1": 455, "symmetry": "A′", "area_percent_of_strongest": 41, "kinetic_energy_and_motion": "O 83%; bends PO₄ groups"}, {"frequency_cm-1": 462, "symmetry": "A″", "area_percent_of_strongest": 13, "kinetic_energy_and_motion": "O 77%; bends PO₄ groups"}, {"frequency_cm-1": 474, "symmetry": "A′", "area_percent_of_strongest": 7, "kinetic_energy_and_motion": "O 76%, P 18%"}, {"frequency_cm-1": 476, "symmetry": "A″", "area_percent_of_strongest": 13, "kinetic_energy_and_motion": "O 76%"}, {"frequency_cm-1": 512, "symmetry": "A″", "area_percent_of_strongest": 19, "kinetic_energy_and_motion": "O 83%, P 16%; bends PO₄ groups"}, {"frequency_cm-1": 516, "symmetry": "A′", "area_percent_of_strongest": 66, "kinetic_energy_and_motion": "O 85%; bends PO₄ groups"}, {"frequency_cm-1": 534, "symmetry": "A′", "area_percent_of_strongest": 26, "kinetic_energy_and_motion": "O 75%, P 22%; bends PO₄ groups"}, {"frequency_cm-1": 535, "symmetry": "A″", "area_percent_of_strongest": 18, "kinetic_energy_and_motion": "O 75%, P 22%; bends PO₄ groups"}, {"frequency_cm-1": 556, "symmetry": "A′", "area_percent_of_strongest": 22, "kinetic_energy_and_motion": "O 77%, P 22%; bends PO₄ groups"}, {"frequency_cm-1": 563, "symmetry": "A′", "area_percent_of_strongest": 25, "kinetic_energy_and_motion": "O 74%, P 25%; bends PO₄ groups"}, {"frequency_cm-1": 564, "symmetry": "A″", "area_percent_of_strongest": 7, "kinetic_energy_and_motion": "O 76%, P 21%; bends PO₄ groups"}, {"frequency_cm-1": 578, "symmetry": "A″", "area_percent_of_strongest": 10, "kinetic_energy_and_motion": "O 81%, P 16%; bends PO₄ groups"}, {"frequency_cm-1": 604, "symmetry": "A′", "area_percent_of_strongest": 17, "kinetic_energy_and_motion": "O 80%, P 16%; bends PO₄ groups"}, {"frequency_cm-1": 609, "symmetry": "A″", "area_percent_of_strongest": 11, "kinetic_energy_and_motion": "O 72%, P 22%; bends PO₄ groups"}, {"frequency_cm-1": 609, "symmetry": "A′", "area_percent_of_strongest": 14, "kinetic_energy_and_motion": "O 73%, P 21%; bends PO₄ groups"}, {"frequency_cm-1": 621, "symmetry": "A″", "area_percent_of_strongest": 10, "kinetic_energy_and_motion": "O 80%, P 16%; bends PO₄ groups"}, {"frequency_cm-1": 673, "symmetry": "A′", "area_percent_of_strongest": 6, "kinetic_energy_and_motion": "O 85%; stretches Se–O"}, {"frequency_cm-1": 685, "symmetry": "A″", "area_percent_of_strongest": 3, "kinetic_energy_and_motion": "O 81%; stretches Se–O"}, {"frequency_cm-1": 824, "symmetry": "A′", "area_percent_of_strongest": 15, "kinetic_energy_and_motion": "O 66%, P 33%; stretches P–O antisymmetrically"}, {"frequency_cm-1": 870, "symmetry": "A″", "area_percent_of_strongest": 3, "kinetic_energy_and_motion": "O 78%, P 21%; stretches P–O"}, {"frequency_cm-1": 902, "symmetry": "A′", "area_percent_of_strongest": 23, "kinetic_energy_and_motion": "O 68%, P 31%; stretches P–O antisymmetrically"}, {"frequency_cm-1": 921, "symmetry": "A″", "area_percent_of_strongest": 2, "kinetic_energy_and_motion": "O 53%, P 45%; stretches P–O antisymmetrically"}, {"frequency_cm-1": 925, "symmetry": "A′", "area_percent_of_strongest": 6, "kinetic_energy_and_motion": "O 62%, P 37%; stretches P–O antisymmetrically"}, {"frequency_cm-1": 929, "symmetry": "A″", "area_percent_of_strongest": 6, "kinetic_energy_and_motion": "O 62%, P 36%; stretches P–O antisymmetrically"}, {"frequency_cm-1": 931, "symmetry": "A′", "area_percent_of_strongest": 8, "kinetic_energy_and_motion": "O 84%, P 15%; stretches P–O"}, {"frequency_cm-1": 942, "symmetry": "A″", "area_percent_of_strongest": 3, "kinetic_energy_and_motion": "O 95%; stretches P–O"}, {"frequency_cm-1": 977, "symmetry": "A″", "area_percent_of_strongest": 4, "kinetic_energy_and_motion": "O 60%, P 40%; stretches P–O antisymmetrically"}, {"frequency_cm-1": 978, "symmetry": "A′", "area_percent_of_strongest": 2, "kinetic_energy_and_motion": "O 58%, P 42%; stretches P–O antisymmetrically"}, {"frequency_cm-1": 999, "symmetry": "A′", "area_percent_of_strongest": 3, "kinetic_energy_and_motion": "O 88%; stretches P–O"}, {"frequency_cm-1": 1002, "symmetry": "A″", "area_percent_of_strongest": 2, "kinetic_energy_and_motion": "O 86%; stretches P–O"}, {"frequency_cm-1": 1083, "symmetry": "A′", "area_percent_of_strongest": 7, "kinetic_energy_and_motion": "O 63%, P 36%; stretches P–O antisymmetrically"}, {"frequency_cm-1": 1114, "symmetry": "A″", "area_percent_of_strongest": 9, "kinetic_energy_and_motion": "O 57%, P 43%; stretches P–O antisymmetrically"}, {"frequency_cm-1": 1128, "symmetry": "A′", "area_percent_of_strongest": 23, "kinetic_energy_and_motion": "O 58%, P 41%; stretches P–O antisymmetrically"}, {"frequency_cm-1": 1150, "symmetry": "A″", "area_percent_of_strongest": 2, "kinetic_energy_and_motion": "O 60%, P 40%; stretches P–O antisymmetrically"}], "optical_modes_by_where_symmetry_allows_them": {"Raman and infrared": "37A′ + 38A″"}, "mean_electronic_permittivity": 3.97}, "structure": {"cell": {"a": 5.175, "b": 13.237, "c": 9.312, "beta": 103.19}, "sites": [["P", "4a", 0, 0.0973, 0], ["P", "4a", 0.066, 0.1876, 0.5842], ["Se", "4a", 0.0278, 0.4627, 0.0449], ["Se", "4a", 0.2495, 0.1985, 0.2936], ["O", "4a", 0.01, 0.204, 0.9454], ["O", "4a", 0.0151, 0.1863, 0.4085], ["O", "4a", 0.0384, 0.2922, 0.6418], ["O", "4a", 0.0669, 0.0952, 0.1736], ["O", "4a", 0.1979, 0.027, 0.947], ["O", "4a", 0.2181, 0.4466, 0.4419], ["O", "4a", 0.3513, 0.1473, 0.6399], ["O", "4a", 0.3644, 0.3861, 0.1244], ["O", "4a", 0.4888, 0.1071, 0.3776]], "relaxed_in": "r²SCAN", "starting_structure": "a guess, made by putting other elements into another crystal's structure, and relaxing or resizing it with learned potentials"}, "ground_state": {"method": "r²SCAN", "program": "dft", "energy_above_hull_meV_per_atom": 36, "magnetic_order": "none"}, "notes_on_the_results": {"notes": ["The line at 516 cm⁻¹ is 66% as strong as the strongest, so the calculation's error could make them change places.", "In the vibration at 77 cm⁻¹, with the largest move of an atom taken as 0.1 Å, the first-order changes of length include −0.01 to +0.02 Å for P–O (1.50 to 1.60 Å long, and changing most at 1.55) and −0.07 to +0.07 Å for Se–O (1.78 to 2.03 Å long, and changing most at 2.03).", "For the three strongest lines, the sites with at least 15% of the kinetic energy are: Se2 (29%) and Se1 (29%) in the A′ line at 77 cm⁻¹; O7 (22%), O9 (21%) and O3 (19%) in the A′ line at 516 cm⁻¹; Se2 (41%) and Se1 (22%) in the A′ line at 107 cm⁻¹. An element's sites are numbered in the structure's order.", "Polar modes are given at their transverse frequencies, with only the Raman area that is scattered within about 15 cm⁻¹ of those. Their longitudinal and oblique waves scatter at other frequencies, up to 1210 cm⁻¹, and are left out of the lines, the total and the shares."]}, "run_times": {"this_property": ["r²SCAN DFPT Γ-point phonons, permittivity and Born charges with their ground state (26 atoms, 45 k-points, further k-points of its own for the field's response): 67 s on 16 vCPUs (AMD EPYC).", "r²SCAN DFPT Raman tensors and χ⁽²⁾ with their ground state (26 atoms, 18 k-points, 48-point k-mesh for the density and further k-points of its own for the field's response): 1.8 min on 16 vCPUs (Intel Xeon).", "Together these used 47 vCPU-minutes."]}}